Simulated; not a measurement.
{"formula": "Ni13Ga5", "space_group": "C2/m", "property": "magnetic ground state among collinear orders", "method": {"name": "r²SCAN", "program": "dft", "known_error": "On metals of V to Ni other than oxides and halides in our tests, it told rightly whether a magnet has a net moment or is an antiferromagnet in 82 of 96, made strong magnets' net moments 14% too large on average, and gave moments to 13 of 22 that have no magnetic order. Its competing phases and elements may have used any of our builds. Put on one zero, their energies agreed within 0.13 meV per atom in nine of ten, but about one magnetic run in fifty ended in another state."}, "notes": ["The moments are spins alone, and a site's is that within a sphere whose radius is about 0.4 of its atom's shortest bond.", "A label such as Ni1 counts that element's sites, in the structure's order.", "The polarisation is averaged over about 0.1 eV.", "Moments that are too large can reverse the polarisation's sign, as they do in iron.", "In our tests r²SCAN made most magnetic metals' net moments too large, a few by over half. A weak moment can be several times too large, and even a large one may not be real."], "caution": "Some of these results are doubtful; see the notes after them.", "values": {"magnetic_order": "ferrimagnetic", "kind_of_order_is_decided_in_this_method": false, "net_moment_μB_per_formula_unit": 0.27, "magnetisation_T": 0.015, "site_moments_μB": {"Ni1": -0.14, "Ni2": -0.04, "Ni3": 0.12, "Ni4": 0.31, "Ni5": 0.1, "Ni6": -0.13, "Ni7": -0.16}, "spin_polarisation_at_fermi_level_percent": 3, "list_of_orders": [{"order": "spins opposed in all of the Ni4–Ni7 pairs at 4.27 Å, none of the Ni4–Ni4 pairs at 4.30 Å, all of the Ni4–Ni7 pairs at 4.94 Å and all of the Ni1–Ni4 pairs at 5.39 Å", "energy_meV_per_magnetic_atom": 0}, {"order": "another order (0.2 μB on only half of the Ni)", "energy_meV_per_magnetic_atom": 1.3}, {"order": "another order (0.2 μB on only 3/5 of the Ni)", "energy_meV_per_magnetic_atom": 1.3}]}, "structure": {"cell": {"a": 22.616, "b": 3.644, "c": 4.973, "beta": 100.92}, "sites": [["Ni", "2a", 0, 0, 0], ["Ni", "4i", 0.1127, 0, 0.5837], ["Ni", "4i", 0.2192, 0, 0.1079], ["Ni", "4i", 0.2244, 0, 0.6039], ["Ni", "4i", 0.3337, 0, 0.6719], ["Ni", "4i", 0.4418, 0, 0.1987], ["Ni", "4i", 0.4459, 0, 0.7012], ["Ga", "2c", 0, 0, 0.5], ["Ga", "4i", 0.1076, 0, 0.0921], ["Ga", "4i", 0.328, 0, 0.1814]], "relaxed_in": "r²SCAN", "starting_structure": "a guess, made by putting other elements into another crystal's structure, and relaxing or resizing it with learned potentials"}, "ground_state": {"method": "r²SCAN", "program": "dft", "energy_above_hull_meV_per_atom": 29}, "notes_on_the_results": {"notes": ["By their coarse meshes of k-points, the list's energies can be several meV off.", "The magnetic order is undecided, since the lowest states are too close to rank with confidence. One of them has a net moment of 1.2 μB per formula unit, and the values are for another. Spins are parallel out to 3.64 Å, and opposed in all of the Ni4–Ni7 pairs at 4.27 Å and in none of the Ni4–Ni4 pairs at 4.30 Å. DFT often gives a metal weak moments that the real one lacks, so this one's may not be real.", "This is the lowest state found from 30 collinear starts. The list's distances and energies, per magnetic atom, are from rougher runs with fewer k-points, on the structure relaxed from parallel spins. The order that ends lowest has all of Ni4–Ni7 at 4.27 Å, none of Ni4–Ni4 at 4.30 Å and all of Ni4–Ni7 at 4.94 Å opposed. Some spins of a parallel start turned over by themselves, so there is no relaxed parallel state to compare with. One of the rougher runs did end with its spins parallel (0.3 μB on only 2/5 of the Ni), at +2.5 on the list's scale. The list leaves out further states, from +1.3 up. The atoms that count as magnetic here are 31% of the Ni."]}}